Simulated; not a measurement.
{"formula": "Mn4Pt15Sn", "space_group": "P4/mmm", "property": "magnetic ground state among collinear orders", "method": {"name": "r²SCAN", "program": "dft", "known_error": "On metals of V to Ni other than oxides and halides in our tests, it told rightly whether a magnet has a net moment or is an antiferromagnet in 82 of 96, made strong magnets' net moments 14% too large on average, and gave moments to 13 of 22 that have no magnetic order. Its competing phases and elements may have used any of our builds. Put on one zero, their energies agreed within 0.13 meV per atom in nine of ten, but about one magnetic run in fifty ended in another state."}, "notes": ["The moments are spins alone, and a site's is that within a sphere whose radius is about 0.4 of its atom's shortest bond.", "A label such as Mn1 counts that element's sites, in the structure's order.", "The values with spin–orbit coupling rest on a further run, with no atom moved and the spins started along c. All the others leave it out.", "The polarisation is averaged over about 0.1 eV.", "Moments that are too large can reverse the polarisation's sign, as they do in iron.", "In our tests r²SCAN made most magnetic metals' net moments too large, a few by over half. A weak moment can be several times too large, and even a large one may not be real."], "caution": "Some of these results are doubtful; see the notes after them.", "structure": {"cell": {"a": 3.932, "c": 19.696}, "sites": [["Mn", "2g", 0, 0, 0.2044], ["Mn", "2g", 0, 0, 0.4014], ["Pt", "1c", 0.5, 0.5, 0], ["Pt", "2e", 0, 0.5, 0.5], ["Pt", "2h", 0.5, 0.5, 0.2037], ["Pt", "2h", 0.5, 0.5, 0.4014], ["Pt", "4i", 0, 0.5, 0.1054], ["Pt", "4i", 0, 0.5, 0.3028], ["Sn", "1a", 0, 0, 0]], "relaxed_in": "r²SCAN", "starting_structure": "a guess, made by putting other elements into another crystal's structure, and relaxing or resizing it with learned potentials"}, "values": {"magnetic_order": "ferromagnetic", "kind_of_order_is_decided_in_this_method": false, "net_moment_μB_per_formula_unit": 18.84, "magnetisation_T": 0.72, "site_moments_μB": {"Mn1": 4.1, "Mn2": 4.06, "Pt1": 0.06, "Pt2": 0.22, "Pt3": 0.2, "Pt4": 0.22, "Pt5": 0.12, "Pt6": 0.22}, "spin_polarisation_at_fermi_level_percent": 22, "with_spin_orbit": {"sizes_of_spin_moments_μB": {"Mn": 4.06, "Pt": {"from": 0.05, "to": 0.19}}, "net_spin_moment_μB_per_formula_unit": 18.3}, "without_it_on_the_same_k_points": {"sizes_of_spin_moments_μB": {"Mn": 4.08, "Pt": {"from": 0.06, "to": 0.2}}, "net_spin_moment_μB_per_formula_unit": 18.52}, "list_of_orders": [{"order": "parallel spins", "energy_meV_per_magnetic_atom": 0}, {"order": "spins opposed in none of the Mn1–Mn2 pairs at 3.88 Å, none of the Mn2–Mn2 pairs at 3.88 Å and all of the Mn1–Mn1 pairs at 8.05 Å", "energy_meV_per_magnetic_atom": 0.9}, {"order": "spins opposed in half of the Mn1–Mn2 pairs at 3.88 Å, none of the Mn2–Mn2 pairs at 3.88 Å and all of the Mn1–Mn1 pairs at 8.05 Å", "energy_meV_per_magnetic_atom": 9.9}, {"order": "spins opposed in all of the Mn1–Mn2 pairs at 3.88 Å, none of the Mn2–Mn2 pairs at 3.88 Å and none of the Mn1–Mn1 pairs at 8.05 Å", "energy_meV_per_magnetic_atom": 25}]}, "ground_state": {"method": "r²SCAN", "program": "dft", "energy_above_hull_meV_per_atom": 6}, "notes_on_the_results": {"notes": ["By their coarse meshes of k-points, the list's energies can be several meV off.", "The magnetic order is undecided, since the lowest states are too close to rank with confidence. One of them has opposed spins and no net moment, and the values are for another.", "This is the lowest state found from 27 collinear starts. The list's distances and energies, per Mn, are from rougher runs with fewer k-points, on the structure relaxed from parallel spins. With the full k-points, and relaxed only where that promised a gain, the best other state lies 3.4 meV per Mn higher. The list leaves out further states, from +16.1 up."]}}